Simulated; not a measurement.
{"material": "Im-3m W(110) on I4/mmm KAgO(211)", "family": "metals on semiconductors and insulators", "design": {"substrate": "KAgO", "film": "W", "fit": 1}, "method": "Our DFT code. r²SCAN+rVV10 with PAW at 480 eV and a dipole correction, on two stoichiometric slabs that meet at one interface, in vacuum. A metal's slab is about 12 Å thick, and another's about 18 to 22 Å, or less in the densest crystals. The learned potential PET-MAD, with D3, thins the strained film, relaxes each slab's far face, and searches the placings of a few stored endings. It moves a magnetic metal, and some other magnets, only as a whole, and those thin as a usual metal does. For up to three pairs of endings, DFT then relaxes up to 6 Å on each side of the interface, with the rest of the film rigid, and the same atoms of each slab alone. The values are those of the pair with the highest work of separation less the cost of its two cuts, which is the potential's less what the bare slabs gain in DFT. Band edges are the unstrained bulk crystals' in HSE06, plus spin–orbit shifts from r²SCAN in VASP where an element is as heavy as Cu (in a magnet, only with Se, Br, Te or I). They are lined up by the atoms' potentials in each slab's middle, and followed to the interface along any field there. Where a metal's carriers enter r²SCAN's own bands, they are read just behind the relaxed atoms. The crystals were relaxed once beforehand in VASP's r²SCAN+rVV10, and PET-MAD ranked their faces.", "check_against_measurements": {"summary": "The barriers were compared with published measurements on 249 pairs, whatever face was measured and with a pair's two barriers related by its measured gap, and were 0.45 eV off for electrons and 0.53 for holes (root mean square), with the largest misses on wide gaps. Their differences between two substrates under one metal beat predicting none, though for electrons only narrowly without the gaps of over 5 eV, but those between two metals on one substrate didn't: they were 0.44 eV off against 0.38, though 70% of those measured at 0.2 eV or more had the right sign. The works were compared with those of 62 pairs, mostly from liquid drops on ceramics or glass and then raised by 28% (the median by which the solid metals' calculated surface energies exceed their liquids' measured surface tensions), and were 0.76 J/m² too high on average, most of all on nitrides, SiC and diamond, and their differences were worse than predicting none (1.04 against 0.54 J/m²). The dipole is unchecked. Where two metals' barriers were calculated to differ by 0.65 eV or more, the measured difference was typically a third of that, so a ranking of metals is the calculation's, and may not hold in real contacts. The 25 electron barriers that were calculated at 0.6 eV or less, with 1.5 eV or more for holes, were 0.5 eV too low on average. About a fifth of the library was added after this comparison: most of its magnets, ordered alloys and semimetals, every crystal of over 24 atoms, and those with Pr, Nd or a noble gas. Eleven electron barriers with those metals, seven of them Cr's, were then 0.77 eV off, or 0.43 without Cr on BN, which was 2.2 eV too low. Three more were stopped unfinished.", "properties": {"electron barrier": {"bar": "missed, with an error in a change of substrate of 0.63 eV, against a bar of 0.40 and 1.31 for predicting no change", "least_change_taken_as_resolved": "0.65 eV"}, "hole barrier": {"bar": "missed, with an error in a change of substrate of 0.80 eV, against a bar of 0.40 and 1.71 for predicting no change", "least_change_taken_as_resolved": "0.8 eV"}}, "failed": {"a barrier's change between two metals on one substrate": "an error of 0.44 eV, against a bar of 0.40 and 0.38 for predicting no change", "work of separation": "an error in a change of 1.04 J/m², against a bar of 0.45 and 0.54 for predicting no change"}}, "known_limit": "Against measurements of liquid metals on crystals with a gap, this method's works of separation did worse than predicting no change. They are those of ideal, clean faces, and can be many times the measured ones, above all on diamond, SiC and nitrides. Our DFT code often warns that a k-mesh, which is shifted off Γ, lacks the crystal's symmetry. For 107 bulk crystals with that warning, the HSE06 gaps were within 0.1 eV of VASP's. Its effect on the slabs is untested.", "no_result": "In the learned potential PET-MAD the two crystals' atoms mix at once, so the search found no abrupt interface.", "run_times": ["HSE06 band edges of a bulk crystal in our DFT code (12 atoms): 20 s on 16 vCPUs (AMD EPYC).", "r²SCAN+rVV10 potentials and edges of a bulk crystal in our DFT code (12 atoms): 13 s on 16 vCPUs (AMD EPYC)."]}